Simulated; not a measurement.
{"formula": "Ti5Sb3Se", "space_group": "P6_3/mcm", "property": "orbital make-up of the electronic states", "method": {"name": "r²SCAN, with Löwdin's projections of the states", "program": "our DFT code", "known_error": "In our tests on 61 crystals, our DFT code and VASP agreed within 0.05 eV on a centre and 1 point on a share nine times in ten, but another choice of orbitals often changes a share by 10 to 60% of itself, and typically moves a centre by 0.1 eV, or by 0.3 for an early metal's d and 0.7 for a metal's p."}, "notes": ["Our DFT code projects the states on free atoms' orbitals, made orthogonal by Löwdin's method, and our own script averages over energy, so counts and shares are approximate.", "A shell's centre is the mean energy of the middle 80% of its filled states, over all its element's atoms, and its marks are the means around their 10% and 90% points. Its count includes its share of the bonds, so a formally empty shell has one too.", "Energies are from the Fermi level, and states are counted down to −17 eV. A shell may have gaps between its marks, so its centre is a mean and needn't be a level. Weight in a distant band can pull a mark far out, and the centre too.", "Densities of states are of both spins, and are converged to about 5%, except beside narrow peaks and in dips. Those at the Fermi level are averaged over about 0.1 eV, so beside a steep edge they take in its tail.", "The rest of the states lies in shells that aren't named, such as most elements' outer s, or in no orbital, as between the atoms. Most metals' empty p shells aren't projected on, so their neighbours' counts and shares take in part of that weight.", "These states are calculated without spin–orbit coupling, which would split Sb 5p and Se 4p."], "caution": "The crystal's structure or ground state is in some doubt; see the notes after the results.", "values": {"filled_shells": {"Ti 3d": {"electrons_per_atom": 3.1, "centre_eV": -1.96, "lower_mark_eV": -5.8, "upper_mark_eV": -0.2}, "Sb 5s": {"electrons_per_atom": 1.5, "centre_eV": -10.66, "lower_mark_eV": -11.7, "upper_mark_eV": -7.6}, "Sb 5p": {"electrons_per_atom": 3.7, "centre_eV": -4.05, "lower_mark_eV": -6.3, "upper_mark_eV": -2.2}, "Se 4p": {"electrons_per_atom": 4.5, "centre_eV": -5.56, "lower_mark_eV": -7.7, "upper_mark_eV": -2.5}}, "states_at_the_fermi_level_per_eV_per_atom": 0.79, "mean_states_per_eV_per_atom_in_ranges_from_the_fermi_level": {"−1.5 to 0 eV": 0.68, "−0.3 to 0 eV": 0.85, "0 to 0.3 eV": 0.67, "0 to 1.5 eV": 1.25}, "shares_at_the_fermi_level_percent": {"Ti 3d": 87, "Sb 5p": 5, "Se 4p": 2, "Sb 5s": 1, "the rest": 6}, "states_at_the_fermi_level_per_eV_per_atom_of_its_element": {"Ti 3d": 1.23, "Sb 5s": 0.018, "Sb 5p": 0.11, "Se 4p": 0.14}}, "structure": {"cell": {"a": 8.089, "c": 5.842}, "sites": [["Ti", "4d", "1/3", "2/3", 0], ["Ti", "6g", 0.2599, 0, 0.25], ["Sb", "6g", 0.6021, 0, 0.25], ["Se", "2b", 0, 0, 0]], "relaxed_in": "r²SCAN", "starting_structure": "a guess, made by putting other elements into another crystal's structure, and relaxing or resizing it with learned potentials"}, "ground_state": {"method": "r²SCAN", "program": "our DFT code", "energy_above_hull_meV_per_atom": 64, "magnetic_order": "ferromagnetic", "kind_of_order_is_decided_in_this_method": false}, "notes_on_the_results": {"notes": ["Within 1.5 eV of the Fermi level the density of states, per eV and atom and averaged over about 0.1 eV, is highest (1.65) at +1.30 eV. Within 1.5 eV of the Fermi level it is lowest (0.24) at the lower end of that range.", "The remaining notes are on the crystal's structure and ground state.", "The magnetic order is undecided, since the lowest states are too close to rank with confidence. DFT often gives a metal weak moments that the real one lacks, so this one's may not be real."]}, "run_times": {"this_property": ["Our DFT code, r²SCAN single point with density of states, 2 runs (18 atoms, 1,100-point k-mesh for the density of states, spin-polarised): 54 s (150 k-points) and 86 s (576 k-points) on 16 vCPUs (AMD EPYC)."]}}